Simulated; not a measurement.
{"material": "Pnma NiSi(111) on C2/m As₂Te₃(001)", "family": "metals on semiconductors and insulators", "design": {"substrate": "As2Te3", "film": "NiSi", "fit": 1}, "method": "One abrupt interface between two stoichiometric slabs in vacuum, at 0 K, with the film strained to the substrate. Indices are on the axes of each space group's standard setting. Each crystal was relaxed beforehand in r²SCAN+rVV10 in VASP. The learned potential PET-MAD ranked its faces and endings, and with D3 chose the arrangement, and but for magnetic metals and some other magnets set the film's thinning and inner displacements and each slab's far face, which DFT holds as they are. r²SCAN+rVV10 in our DFT code (PAW, 480 eV, dipole correction) relaxed up to 6 Å on each side of the interface, and the same atoms of each slab alone, for up to three pairs of endings. The values are those of the pair with the highest work of separation less the cost of its two cuts, which is the potential's less what the bare slabs gain in DFT. Band edges are those of the unstrained bulk crystals in HSE06, plus any spin–orbit shift from r²SCAN in VASP, lined up by the atoms' potentials in each slab's middle, and followed to the interface along any field there.", "check_against_measurements": {"summary": "The barriers were compared with published measurements on 249 pairs, whatever face was measured and with a pair's two barriers related by its measured gap, and were 0.45 eV off for electrons and 0.53 for holes (root mean square), with the largest misses on wide gaps. Their differences between two substrates under one metal beat predicting none, though for electrons only narrowly without the gaps of over 5 eV, but those between two metals on one substrate didn't: they were 0.44 eV off against 0.38, though 70% of those measured at 0.2 eV or more had the right sign. The works were compared with those of 62 pairs, mostly from liquid drops on ceramics or glass and then raised by 28% (the median by which the solid metals' calculated surface energies exceed their liquids' measured surface tensions), and were 0.76 J/m² too high on average, most of all on nitrides, SiC and diamond, and their differences were worse than predicting none (1.04 against 0.54 J/m²). The dipole is unchecked. Where two metals' barriers were calculated to differ by 0.65 eV or more, the measured difference was typically a third of that, so a ranking of metals is the calculation's, and may not hold in real contacts. The 25 electron barriers that were calculated at 0.6 eV or less, with 1.5 eV or more for holes, were 0.5 eV too low on average. About a fifth of the library was added after this comparison: most of its magnets, ordered alloys and semimetals, every crystal of over 24 atoms, and those with Pr, Nd or a noble gas. Eleven electron barriers with those metals, seven of them Cr's, were then 0.77 eV off, or 0.43 without Cr on BN, which was 2.2 eV too low. Three more were stopped unfinished.", "properties": {"electron barrier": {"bar": "missed, with an error in a change of substrate of 0.63 eV, against a bar of 0.40 and 1.31 for predicting no change", "least_change_taken_as_resolved": "0.65 eV"}, "hole barrier": {"bar": "missed, with an error in a change of substrate of 0.80 eV, against a bar of 0.40 and 1.71 for predicting no change", "least_change_taken_as_resolved": "0.8 eV"}}, "failed": {"a barrier's change between two metals on one substrate": "an error of 0.44 eV, against a bar of 0.40 and 0.38 for predicting no change", "work of separation": "an error in a change of 1.04 J/m², against a bar of 0.45 and 0.54 for predicting no change"}}, "known_limit": "Against measurements of liquid metals on crystals with a gap, this method's works of separation did worse than predicting no change. They are those of ideal, clean faces, and can be many times the measured ones, above all on diamond, SiC and nitrides. Our DFT code often warns that a k-mesh, which is shifted off Γ, lacks the crystal's symmetry. For 107 bulk crystals with that warning, the HSE06 gaps were within 0.1 eV of VASP's. Its effect on the slabs is untested.", "warnings": ["Spin–orbit coupling may close or invert As₂Te₃'s gap, which these edges don't allow for, so they may be out by a few tenths of an eV.", "Nothing tests how far the two crystals would react in time, or whether this interface could be grown. Other faces, endings or oxygen contents can give very different values."], "caution": "Some of these results are doubtful; see the notes after them.", "substrate": {"formula": "As2Te3", "space_group": "C2/m", "lattice_lengths_A": [14.653, 4.022, 10.022], "face": "(001)", "cells_in_the_ending": 1, "outer_planes_before_relaxing": "As, Te at 1.0 Å, Te at 1.5 Å, As at 3.0 Å", "on_the_relaxed_bare_face": "each element's outermost atom lies at a depth of 0.0 Å for As and 0.8 Å for Te", "hse06_gap_eV": 0.67, "r2scan_rvv10_gap_without_spin_orbit_coupling_eV": 0.57, "spin_orbit_coupling_included": true, "bare_ionisation_energy_eV": 4.89, "bare_electron_affinity_eV": 4.23}, "film": {"formula": "NiSi", "space_group": "Pnma", "lattice_lengths_A": [5.109, 3.329, 5.567], "face": "(111)", "cells_in_the_ending": 1, "outer_planes_before_relaxing": "Ni₂, NiSi at 1.1 Å, NiSi₂ at 1.4 Å, Si at 1.8 Å", "on_the_relaxed_bare_face": "each element's outermost atom lies at a depth of 0.0 Å for Ni and 0.7 Å for Si", "note": "The lattice lengths are the unstrained crystal's, and the bare levels the strained film's.", "bare_work_function_eV": 4.5}, "fit": "3 cells of NiSi(111) on 4 of As₂Te₃(001), with [10-1] along [1-10], in 117.9 Å² and 240 atoms; the film is strained by +3.8% and −0.3% in the plane and −0.8% along its normal", "values": {"electron_barrier_eV": 0.16, "hole_barrier_eV": 0.5, "work_of_separation_J_per_m2": 1.64, "shortest_distance_across_A": 2.28, "interface_dipole_eV": 0.11}, "standard_errors": {}, "definitions": {"electron_barrier_eV": "The substrate's conduction edge less the Fermi level.", "hole_barrier_eV": "The Fermi level less the substrate's valence edge.", "work_of_separation_J_per_m2": "The energy to part the interface into two relaxed slabs, with the film still strained.", "shortest_distance_across_A": "The shortest distance between an atom of the substrate and one of the film.", "interface_dipole_eV": "How far joining raises the film's levels against the substrate's, from where a common vacuum level puts them."}, "search": ["the learned potential PET-MAD, with D3's dispersion, relaxed 48 placings of 3 pairs of endings, and has a work of separation of 1.74 J/m² for this one", "As₂Te₃ ends, before relaxing and in one cell of its face, in As, Te at 1.0 Å, Te at 1.5 Å, As at 3.0 Å", "NiSi ends, before relaxing and in one cell of its face, in Ni₂, NiSi at 1.1 Å, NiSi₂ at 1.4 Å, Si at 1.8 Å"], "other_endings": ["in the same DFT with NiSi ending in Ni, NiSi at 0.8 Å, NiSi₂ at 1.2 Å, Si at 1.5 Å (the cut goes through a plane of Ni₂, and leaves it partly filled, with Ni), which ranks 0.40 J/m² behind: electron barrier 0.16 eV, hole barrier 0.50 eV, dipole +0.38 eV and work of separation 1.16 J/m², with a bare work function of 4.77 eV for NiSi and Si–As nearest across (its joined cell's furthest atom, of Te, moved 1.79 Å; less sure, for a rearranged joined cell and the start of a reaction or of mixing)", "in the same DFT with NiSi ending in NiSi, NiSi₂ at 0.4 Å, Si at 0.8 Å, Ni₂ at 1.6 Å, which ranks 0.53 J/m² behind: electron barrier 0.13 eV, hole barrier 0.53 eV, dipole +0.44 eV and work of separation 1.11 J/m², with a bare work function of 4.80 eV for NiSi and Ni–As nearest across (its joined cell's furthest atom, of Te, moved 1.59 Å; less sure, for a rearranged joined cell and the start of a reaction or of mixing)"], "bonding": "shortest distance across 2.28 Å (Ni–As, the film's atom first); contacts within 1.17 times their covalent radii and 0.7 Å of both atoms' shortest: Ni–As 5.9 per nm² at 2.28–2.65 Å, Si–As 0.8 per nm² at 2.43 Å, Ni–Te 7.6 per nm² at 2.48–2.68 Å, Si–Te 2.5 per nm² at 2.59–2.90 Å", "structure": {"cell_A": [[2.011, 7.327, 0.0], [-14.076, 7.327, 0.0], [0.0, 0.0, 56.0]], "symbols": "As Te Te As Te Te As Te Te As As Te Te As Te Te As Te Te As As Te Te As Te Te As Te Te As As Te Te As Te Te As Te Te As As Te Te As Te Te As Te Te As As Te Te As Te Te As Te Te As As Te Te As Te Te As Te Te As As Te Te As Te Te As Te Te As As Te Te As Te Te As Te Te As As Te Te As Te Te As Te Te As As Te Te As Te Te As Te Te As As Te Te As Te Te As Te Te As Si Ni Si Si Ni Si Ni Ni Si Ni Si Si Ni Si Ni Ni Si Ni Si Si Ni Si Ni Ni Si Ni Si Si Ni Si Ni Ni Si Ni Si Si Ni Si Ni Ni Si Ni Si Si Ni Si Ni Ni Si Ni Si Si Ni Si Ni Ni Si Ni Si Si Ni Si Ni Ni Si Ni Si Si Ni Si Ni Ni Si Ni Si Si Ni Si Ni Ni Si Ni Si Si Ni Si Ni Ni Si Ni Si Si Ni Si Ni Ni Si Ni Si Si Ni Si Ni Ni Si Ni Si Si Ni Si Ni Ni Si Ni Si Si Ni Si Ni Ni", "substrate_atoms": 120, "positions_from_the_learned_potential_A": [[-10.04, 6.98, 7.59], [-10.05, 9.43, 8.44], [-10.04, 13.23, 9.03], [-8.05, 8.63, 10.41], [-8.04, 11.13, 11.51], [-10.06, 7.62, 12.16], [-10.05, 10.15, 13.26], [-10.05, 12.77, 14.72], [-8.04, 9.25, 15.19], [-8.04, 11.68, 16.22], [-10.05, 7.87, 17.47], [-10.05, 10.3, 18.5], [-12.06, 6.78, 18.97], [-8.04, 9.4, 20.43], [-8.04, 11.93, 21.51], [-10.05, 8.43, 22.16], [-10.05, 10.96, 23.25], [-10.05, 13.58, 24.71], [-8.04, 10.06, 25.18], [-8.04, 12.49, 26.21], [-10.05, 8.68, 27.46], [-10.05, 11.11, 28.49], [-8.04, 7.59, 28.96], [-8.04, 10.21, 30.42], [-9.96, 5.41, 31.55], [-10.06, 9.14, 32.06], [-10.17, 11.68, 33.4], [-12.3, 7.11, 34.06], [-8.12, 11.23, 35.48], [-10.62, 7.4, 36.08], [-6.02, 6.98, 7.59], [-6.03, 9.43, 8.44], [-8.03, 5.91, 9.03], [-4.03, 8.63, 10.41], [-6.03, 3.81, 11.51], [-6.03, 7.62, 12.16], [-6.03, 10.15, 13.26], [-8.04, 5.44, 14.72], [-4.02, 9.25, 15.19], [-6.03, 4.35, 16.22], [-6.03, 7.87, 17.47], [-6.03, 10.3, 18.5], [-8.04, 6.78, 18.97], [-4.02, 9.4, 20.43], [-6.03, 4.61, 21.51], [-6.03, 8.43, 22.16], [-6.03, 10.96, 23.25], [-8.04, 6.25, 24.71], [-4.02, 10.06, 25.18], [-6.03, 5.16, 26.21], [-6.03, 8.68, 27.46], [-6.03, 11.11, 28.49], [-4.02, 7.59, 28.96], [-4.02, 10.21, 30.42], [-6.02, 5.45, 31.55], [-6.01, 9.34, 32.28], [-8.12, 4.62, 33.33], [-8.24, 7.52, 34.76], [-5.99, 3.94, 36.1], [-5.79, 6.6, 35.56], [-12.05, 14.3, 7.59], [0.0, 2.1, 8.44], [0.01, 5.91, 9.03], [-12.07, 8.63, 10.41], [-12.06, 11.13, 11.51], [-0.0, 0.3, 12.16], [-0.0, 2.82, 13.26], [-0.0, 5.44, 14.72], [-12.06, 9.25, 15.19], [-12.06, 11.68, 16.22], [-0.0, 0.54, 17.47], [-0.0, 2.98, 18.5], [0.0, 6.78, 18.97], [-12.06, 9.4, 20.43], [-12.06, 11.93, 21.51], [-0.0, 1.1, 22.16], [-0.0, 3.63, 23.25], [-0.0, 6.25, 24.71], [-12.06, 10.06, 25.18], [-12.06, 12.49, 26.21], [-0.0, 1.35, 27.46], [-0.0, 3.79, 28.49], [-12.06, 7.59, 28.96], [-12.06, 10.21, 30.42], [-12.09, 12.67, 31.55], [-0.05, 1.81, 32.0], [0.18, 4.25, 33.36], [0.04, 6.92, 34.46], [-11.99, 10.63, 35.14], [-12.03, 14.11, 36.15], [-2.0, 6.98, 7.59], [-4.02, 2.1, 8.44], [-4.01, 5.91, 9.03], [-2.01, 1.3, 10.41], [-2.01, 3.81, 11.51], [-2.01, 7.62, 12.16], [-4.02, 2.82, 13.26], [-4.02, 5.44, 14.72], [-2.01, 1.92, 15.19], [-2.01, 4.35, 16.22], [-2.01, 7.87, 17.47], [-4.02, 2.98, 18.5], [-4.02, 6.78, 18.97], [-2.01, 2.07, 20.43], [-2.01, 4.61, 21.51], [-2.01, 8.43, 22.16], [-4.02, 3.63, 23.25], [-4.02, 6.25, 24.71], [-2.01, 2.73, 25.18], [-2.01, 5.16, 26.21], [-2.01, 8.68, 27.46], [-4.02, 3.79, 28.49], [0.0, 7.59, 28.96], [-2.01, 2.88, 30.42], [-2.07, 5.43, 31.61], [-2.03, 9.31, 32.2], [-4.03, 4.49, 33.13], [-3.06, 8.26, 35.59], [-1.88, 3.06, 35.2], [-1.87, 5.75, 35.96], [-12.35, 13.44, 48.41], [-0.53, 6.42, 48.28], [-10.81, 6.56, 48.27], [-12.69, 10.01, 48.26], [-12.94, 7.8, 48.0], [-9.22, 10.82, 47.9], [-10.44, 12.7, 47.19], [1.11, 4.55, 46.85], [-0.12, 6.59, 46.1], [-12.48, 9.4, 45.95], [-12.95, 7.18, 45.78], [-10.58, 5.84, 45.77], [-8.98, 10.96, 45.55], [-11.29, 11.36, 45.41], [1.52, 6.0, 44.65], [-1.02, 5.22, 44.4], [-12.33, 9.64, 43.68], [-8.6, 12.48, 43.48], [1.0, 7.82, 43.33], [-10.68, 13.82, 43.28], [-11.14, 11.61, 43.12], [0.64, 4.68, 42.92], [-0.63, 6.65, 42.22], [-13.23, 8.31, 41.93], [-8.46, 12.74, 41.21], [-10.75, 13.13, 41.02], [-11.2, 10.9, 40.84], [1.25, 7.11, 40.83], [0.81, 4.9, 40.67], [-11.57, 7.77, 40.47], [-12.84, 9.77, 39.69], [-9.3, 11.39, 39.49], [-10.58, 13.37, 38.76], [1.16, 6.49, 38.59], [0.68, 4.29, 38.34], [-10.93, 10.26, 38.34], [-11.37, 8.04, 38.21], [-13.68, 8.45, 37.89], [-8.81, 12.83, 37.4], [-11.53, 12.08, 37.11], [-4.3, 3.67, 48.41], [-6.56, 3.98, 48.28], [-0.76, 4.12, 48.27], [-2.64, 7.57, 48.26], [-2.89, 5.36, 48.0], [-1.18, 1.05, 47.9], [-2.4, 2.93, 47.19], [-2.91, 9.43, 46.85], [-6.16, 4.15, 46.1], [-2.42, 6.96, 45.95], [-2.89, 4.74, 45.78], [-0.53, 3.4, 45.77], [-0.94, 1.19, 45.55], [-1.23, 8.92, 45.41], [-4.51, 3.56, 44.65], [-5.04, 10.1, 44.4], [-2.28, 7.2, 43.68], [-0.56, 2.71, 43.48], [-5.03, 5.38, 43.33], [-2.64, 4.06, 43.28], [-3.1, 1.84, 43.12], [-3.39, 9.56, 42.92], [-6.65, 4.22, 42.21], [-3.18, 5.87, 41.94], [-0.4, 2.97, 41.22], [-2.7, 3.36, 41.04], [-1.12, 8.47, 40.86], [-4.78, 4.68, 40.8], [-3.22, 9.81, 40.66], [-1.51, 5.31, 40.48], [-2.76, 7.32, 39.76], [-1.23, 1.59, 39.53], [-2.62, 3.62, 38.77], [-4.91, 4.07, 38.52], [-3.26, 9.11, 38.41], [-0.85, 7.81, 38.37], [-1.34, 5.59, 38.23], [-3.64, 5.95, 38.08], [-0.89, 2.98, 37.48], [-3.46, 2.27, 37.09], [-8.32, 8.56, 48.41], [-10.58, 8.86, 48.28], [-4.78, 9.01, 48.27], [-8.67, 5.13, 48.26], [-6.91, 10.24, 48.0], [-5.2, 5.93, 47.9], [-6.42, 7.82, 47.19], [-8.94, 6.99, 46.85], [-10.18, 9.04, 46.1], [-8.45, 4.52, 45.95], [-6.91, 9.62, 45.78], [-4.55, 8.28, 45.77], [-4.96, 6.07, 45.55], [-7.26, 6.48, 45.41], [-8.53, 8.44, 44.65], [-11.07, 7.66, 44.4], [-8.31, 4.76, 43.68], [-4.58, 7.6, 43.48], [-9.06, 10.26, 43.33], [-6.66, 8.94, 43.28], [-7.12, 6.72, 43.12], [-9.42, 7.12, 42.92], [-10.68, 9.1, 42.21], [-7.19, 10.76, 41.93], [-4.43, 7.87, 41.23], [-6.74, 8.27, 41.0], [-7.21, 6.03, 40.88], [-8.82, 9.57, 40.84], [-9.27, 7.36, 40.67], [-5.52, 10.23, 40.47], [-8.84, 4.88, 39.68], [-5.31, 6.52, 39.54], [-6.53, 8.58, 38.72], [-8.86, 8.96, 38.63], [-9.2, 6.74, 38.38], [-6.97, 5.44, 38.41], [-5.3, 10.5, 38.22], [-7.64, 10.78, 37.98], [-4.81, 7.82, 37.37], [-7.36, 7.25, 37.14]], "relaxed_positions_A": [[-10.04, 6.98, 7.59], [-10.05, 9.43, 8.44], [-10.04, 13.23, 9.03], [-8.05, 8.63, 10.41], [-8.04, 11.13, 11.51], [-10.06, 7.62, 12.16], [-10.05, 10.15, 13.26], [-10.05, 12.77, 14.72], [-8.04, 9.25, 15.19], [-8.04, 11.68, 16.22], [-10.05, 7.87, 17.47], [-10.05, 10.3, 18.5], [-12.06, 6.78, 18.97], [-8.04, 9.4, 20.43], [-8.04, 11.93, 21.51], [-10.05, 8.43, 22.16], [-10.05, 10.96, 23.25], [-10.05, 13.58, 24.71], [-8.04, 10.06, 25.18], [-8.04, 12.49, 26.21], [-10.05, 8.68, 27.46], [-10.05, 11.11, 28.49], [-8.04, 7.59, 28.96], [-8.04, 10.21, 30.42], [-9.99, 5.44, 31.49], [-10.03, 9.17, 32.05], [-10.14, 11.69, 33.41], [-12.25, 7.18, 34.04], [-8.11, 11.27, 35.51], [-10.56, 7.42, 36.09], [-6.02, 6.98, 7.59], [-6.03, 9.43, 8.44], [-8.03, 5.91, 9.03], [-4.03, 8.63, 10.41], [-6.03, 3.81, 11.51], [-6.03, 7.62, 12.16], [-6.03, 10.15, 13.26], [-8.04, 5.44, 14.72], [-4.02, 9.25, 15.19], [-6.03, 4.35, 16.22], [-6.03, 7.87, 17.47], [-6.03, 10.3, 18.5], [-8.04, 6.78, 18.97], [-4.02, 9.4, 20.43], [-6.03, 4.61, 21.51], [-6.03, 8.43, 22.16], [-6.03, 10.96, 23.25], [-8.04, 6.25, 24.71], [-4.02, 10.06, 25.18], [-6.03, 5.16, 26.21], [-6.03, 8.68, 27.46], [-6.03, 11.11, 28.49], [-4.02, 7.59, 28.96], [-4.02, 10.21, 30.42], [-6.01, 5.44, 31.52], [-6.02, 9.39, 32.27], [-8.12, 4.68, 33.25], [-8.17, 7.58, 34.74], [-6.11, 3.97, 36.13], [-5.72, 6.66, 35.57], [-12.05, 14.3, 7.59], [0.0, 2.1, 8.44], [0.01, 5.91, 9.03], [-12.07, 8.63, 10.41], [-12.06, 11.13, 11.51], [-0.0, 0.3, 12.16], [0.0, 2.82, 13.26], [0.0, 5.44, 14.72], [-12.06, 9.25, 15.19], [-12.06, 11.68, 16.22], [0.0, 0.54, 17.47], [0.0, 2.98, 18.5], [0.0, 6.78, 18.97], [-12.06, 9.4, 20.43], [-12.06, 11.93, 21.51], [0.0, 1.1, 22.16], [0.0, 3.63, 23.25], [0.0, 6.25, 24.71], [-12.06, 10.06, 25.18], [-12.06, 12.49, 26.21], [0.0, 1.35, 27.46], [0.0, 3.79, 28.49], [-12.06, 7.59, 28.96], [-12.06, 10.21, 30.42], [-12.08, 12.67, 31.59], [-0.02, 1.82, 32.02], [0.23, 4.27, 33.39], [0.07, 6.92, 34.54], [-11.94, 10.63, 35.15], [-11.94, 14.09, 36.17], [-2.0, 6.98, 7.59], [-4.02, 2.1, 8.44], [-4.01, 5.91, 9.03], [-2.01, 1.3, 10.41], [-2.01, 3.81, 11.51], [-2.01, 7.62, 12.16], [-4.02, 2.82, 13.26], [-4.02, 5.44, 14.72], [-2.01, 1.92, 15.19], [-2.01, 4.35, 16.22], [-2.01, 7.87, 17.47], [-4.02, 2.98, 18.5], [-4.02, 6.78, 18.97], [-2.01, 2.07, 20.43], [-2.01, 4.61, 21.51], [-2.01, 8.43, 22.16], [-4.02, 3.63, 23.25], [-4.02, 6.25, 24.71], [-2.01, 2.73, 25.18], [-2.01, 5.16, 26.21], [-2.01, 8.68, 27.46], [-4.02, 3.79, 28.49], [0.0, 7.59, 28.96], [-2.01, 2.88, 30.42], [-2.05, 5.42, 31.56], [-2.02, 9.3, 32.18], [-4.01, 4.48, 33.09], [-3.1, 8.34, 35.64], [-1.86, 3.05, 35.25], [-1.84, 5.75, 36.01], [-12.36, 13.42, 48.45], [-0.54, 6.39, 48.32], [-10.82, 6.54, 48.31], [-12.7, 9.99, 48.3], [-12.95, 7.78, 48.05], [-9.23, 10.79, 47.94], [-10.45, 12.68, 47.23], [1.1, 4.53, 46.89], [-0.13, 6.57, 46.14], [-12.49, 9.38, 45.99], [-12.96, 7.15, 45.82], [-10.59, 5.82, 45.81], [-8.99, 10.93, 45.59], [-11.3, 11.34, 45.45], [1.51, 5.98, 44.69], [-1.03, 5.19, 44.44], [-12.34, 9.62, 43.72], [-8.61, 12.46, 43.52], [0.99, 7.8, 43.37], [-10.69, 13.8, 43.32], [-11.15, 11.58, 43.16], [0.63, 4.65, 42.96], [-0.64, 6.63, 42.25], [-13.25, 8.3, 41.97], [-8.48, 12.72, 41.24], [-10.77, 13.11, 41.04], [-11.23, 10.89, 40.86], [1.23, 7.1, 40.86], [0.77, 4.89, 40.69], [-11.6, 7.77, 40.5], [-12.86, 9.76, 39.71], [-9.33, 11.39, 39.5], [-10.58, 13.36, 38.78], [1.17, 6.49, 38.62], [0.7, 4.29, 38.37], [-10.95, 10.23, 38.36], [-11.35, 7.99, 38.23], [-13.71, 8.42, 37.93], [-8.81, 12.86, 37.4], [-11.52, 12.06, 37.13], [-4.31, 3.65, 48.45], [-6.57, 3.95, 48.32], [-0.77, 4.1, 48.31], [-2.65, 7.55, 48.3], [-2.9, 5.33, 48.05], [-1.19, 1.03, 47.94], [-2.41, 2.91, 47.23], [-2.92, 9.41, 46.89], [-6.17, 4.13, 46.14], [-2.43, 6.93, 45.99], [-2.9, 4.71, 45.82], [-0.54, 3.37, 45.81], [-0.95, 1.17, 45.59], [-1.24, 8.9, 45.45], [-4.52, 3.53, 44.69], [-5.05, 10.08, 44.44], [-2.29, 7.17, 43.72], [-0.57, 2.69, 43.52], [-5.04, 5.35, 43.37], [-2.65, 4.03, 43.32], [-3.11, 1.81, 43.16], [-3.4, 9.54, 42.96], [-6.66, 4.2, 42.25], [-3.2, 5.86, 41.97], [-0.42, 2.96, 41.25], [-2.74, 3.35, 41.07], [-1.14, 8.46, 40.91], [-4.8, 4.67, 40.83], [-3.25, 9.8, 40.69], [-1.53, 5.3, 40.52], [-2.78, 7.31, 39.78], [-1.26, 1.59, 39.57], [-2.61, 3.62, 38.79], [-4.93, 4.07, 38.54], [-3.25, 9.12, 38.43], [-0.85, 7.79, 38.4], [-1.33, 5.58, 38.29], [-3.65, 5.92, 38.13], [-0.86, 2.98, 37.53], [-3.42, 2.22, 37.13], [-8.33, 8.53, 48.45], [-10.59, 8.84, 48.32], [-4.79, 8.98, 48.31], [-8.68, 5.1, 48.3], [-6.92, 10.22, 48.05], [-5.21, 5.91, 47.94], [-6.43, 7.79, 47.23], [-8.95, 6.97, 46.89], [-10.19, 9.01, 46.14], [-8.46, 4.49, 45.99], [-6.92, 9.6, 45.82], [-4.56, 8.26, 45.81], [-4.97, 6.05, 45.59], [-7.27, 6.45, 45.45], [-8.54, 8.42, 44.69], [-11.08, 7.63, 44.44], [-8.32, 4.73, 43.72], [-4.59, 7.57, 43.52], [-9.07, 10.24, 43.37], [-6.67, 8.92, 43.32], [-7.13, 6.7, 43.16], [-9.43, 7.1, 42.96], [-10.69, 9.08, 42.24], [-7.21, 10.75, 41.98], [-4.47, 7.86, 41.25], [-6.77, 8.26, 41.0], [-7.23, 6.02, 40.92], [-8.84, 9.58, 40.87], [-9.3, 7.34, 40.7], [-5.54, 10.22, 40.51], [-8.86, 4.87, 39.72], [-5.34, 6.51, 39.58], [-6.54, 8.56, 38.72], [-8.87, 8.96, 38.68], [-9.2, 6.75, 38.41], [-6.98, 5.39, 38.45], [-5.31, 10.47, 38.27], [-7.65, 10.76, 38.01], [-4.79, 7.8, 37.42], [-7.34, 7.2, 37.14]], "largest_force_eV_per_A": 0.02}, "notes_on_the_results": {"warnings": ["The joined cell has rearranged, moving an atom of Te in As₂Te₃ by 1.8 Å, and another search could end elsewhere.", "The crystals have begun to react or mix, and the values include that. These atoms have lost at least half of their shortest bonds to their own crystal, and are bonded to the other: 1 Te of As₂Te₃ (from As to Ni)."]}, "run_times": ["structure search with the learned potential PET-MAD and D3 (240 atoms): 690 s on 16 vCPUs (AMD EPYC).", "r²SCAN+rVV10 potentials and edges of a bulk crystal in our DFT code (10 atoms): 6 s on 16 vCPUs (AMD EPYC).", "HSE06 band edges of a bulk crystal in our DFT code (10 atoms): 19 s on 16 vCPUs (AMD EPYC).", "r²SCAN+rVV10 relaxation of a slab in our DFT code, 7 runs (120 to 240 atoms): 147 to 1,858 s each on 16 vCPUs (AMD EPYC).", "r²SCAN+rVV10 single point of a slab in our DFT code, 3 runs (240 atoms): 491 to 641 s each on 60 vCPUs (AMD EPYC, Intel Xeon).", "r²SCAN+rVV10 single point of a slab in our DFT code, 4 runs (120 atoms): 91 to 277 s each on 16 vCPUs (AMD EPYC, Intel Xeon).", "r²SCAN+rVV10 single point of a slab in our DFT code, with no result as it stopped with an error, 6 runs: 669 to 843 s each on 16 vCPUs (AMD EPYC)."]}